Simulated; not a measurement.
{"formula": "SrTiPd6", "space_group": "P4/mmm", "property": "Bader charges", "method": {"name": "r²SCAN, with Bader's analysis of the density", "program": "our DFT code", "known_error": "In our tests on over 100 crystals, our DFT code's and VASP's mean charges of an element differed by 0.01 e in the median, and by about 0.3 e at most, in perchlorates, where our DFT code's match a calculation with all the electrons."}, "notes": ["Sites are numbered by element in the order of the structure's list, and are given only where an element's atoms differ by 0.05 e or more.", "A Bader charge is not an oxidation state: in a salt it's usually smaller, and in an alloy it also counts how the atoms share the space.", "Our own script averages the atoms' charges, and gives any maximum of the density on a bond between two like atoms of a non-metal or metalloid to those atoms.", "Electrons between the atoms, as in an electride, count as an atom's unless the density has a maximum there."], "structure": {"cell": {"a": 4.06, "c": 8.083}, "sites": [["Sr", "1a", 0, 0, 0], ["Ti", "1b", 0, 0, 0.5], ["Pd", "1c", 0.5, 0.5, 0], ["Pd", "1d", 0.5, 0.5, 0.5], ["Pd", "4i", 0, 0.5, 0.279]], "relaxed_in": "r²SCAN", "starting_structure": "a guess, made by putting other elements into a structure that a learned potential had relaxed, and scaling its cell"}, "values": {"mean_charges_e": {"Sr": 1.27, "Ti": 1.6, "Pd": -0.48}, "charges_of_unlike_sites_e": {"Pd1": -0.53, "Pd2": -0.38, "Pd3": -0.49}, "mean_basin_volumes_Å3": {"Sr": 15.1, "Ti": 9.7, "Pd": 18.1}}, "ground_state": {"method": "r²SCAN", "program": "our DFT code", "energy_above_hull_meV_per_atom": 78, "magnetic_order": "none"}, "run_times": {"this_property": ["Our DFT code, r²SCAN single point with Bader charges (8 atoms, 648 k-points): 19 s on 4 vCPUs (AMD EPYC)."]}}